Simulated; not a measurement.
{"formula": "Sr2Ni5Ge4", "space_group": "C2/m", "property": "Bader charges", "method": {"name": "r²SCAN, with Bader's analysis of the density", "program": "our DFT code", "known_error": "In our tests on over 100 crystals, our DFT code's and VASP's mean charges of an element differed by 0.01 e in the median, and by about 0.3 e at most, in perchlorates, where our DFT code's match a calculation with all the electrons."}, "notes": ["Sites are numbered by element in the order of the structure's list, and are given only where an element's atoms differ by 0.05 e or more.", "A Bader charge is not an oxidation state: in a salt it's usually smaller, and in an alloy it also counts how the atoms share the space.", "Our own script averages the atoms' charges, and gives any maximum of the density on a bond between two like atoms of a non-metal or metalloid to those atoms.", "Electrons between the atoms, as in an electride, count as an atom's unless the density has a maximum there."], "structure": {"cell": {"a": 12.177, "b": 3.97, "c": 9.091, "beta": 118.16}, "sites": [["Sr", "4i", 0.3121, 0, 0.3501], ["Ni", "2a", 0, 0, 0], ["Ni", "4i", 0.1598, 0, 0.9129], ["Ni", "4i", 0.47, 0, 0.7933], ["Ge", "4i", 0.0343, 0, 0.3334], ["Ge", "4i", 0.3576, 0, 0.9445]], "relaxed_in": "r²SCAN", "starting_structure": "a guess, made by putting other elements into another crystal's structure, and relaxing or resizing it with learned potentials"}, "values": {"mean_charges_e": {"Sr": 1.39, "Ni": -0.25, "Ge": -0.38}, "charges_of_unlike_sites_e": {"Ni1": -0.04, "Ni2": -0.24, "Ni3": -0.36, "Ge1": -0.62, "Ge2": -0.14}, "mean_basin_volumes_Å3": {"Sr": 19.3, "Ni": 14.1, "Ge": 21.1}}, "ground_state": {"method": "r²SCAN", "program": "our DFT code", "energy_above_hull_meV_per_atom": 6, "magnetic_order": "none"}, "run_times": {"this_property": ["Our DFT code, r²SCAN single point with Bader charges (11 atoms, 480 k-points): 27 s on 16 vCPUs (AMD EPYC)."]}}